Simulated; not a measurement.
{"title": "Electromigration barriers: the divacancy in Cu3Al", "crystal": {"formula": "Cu3Al", "structure": "space group Pmmn", "space group": "Pmmn (59)", "r²SCAN conventional cell's edges in Å, and its angles": [4.187, 5.139, 4.477, 90.0, 90.0, 90.0]}, "method": "Plane-wave PAW DFT in our DFT code, in a periodic cell of 128 sites, at the perfect crystal's lattice at 0 K, with no spin–orbit coupling or zero-point energy. The learned potential PET-MAD proposed the starting structures, and gives none of the values. Structures and vibrations are r²SCAN's, without spin, with 0.25 eV of Gaussian smearing and k-points about 0.26 Å⁻¹ apart. Energies are single points on an interpolated mesh that is three times as fine, extrapolated from 0.15 eV of smearing to none, each with a search for lower electronic and magnetic states at 0.38 Å⁻¹. PBEsol and RPBE take those structures, scaled to their own volumes of the crystal. The smooth cutoff's middle is 450 eV in r²SCAN and 360 eV in the others. Each energy is corrected to zero pressure, by r²SCAN's stress and bulk modulus. The vibrations of form 2, form 4, form 3, form 5, form 6, form 7, form 9, the saddle of hop 6, the saddle of hop 12 and the saddle of hop 14 were run separately, in 180 minutes on an H100, and aren't among its listed runs.", "lab_check": "This method missed its lab check. The main method differed from the measured values of 12 energies of vacancies' formation and migration by 12% on average; 5 elements' activation energies of self-diffusion by 3% on average; 5 elements' diffusion coefficients at high temperatures by a factor of 6.9 on average (all too low); 7 tracers' activation energies in compounds by 27% on average (5 too high); and 4 tracers' diffusion coefficients in compounds by a factor of 110 on average (all too low). Those are in Al, Co, Cu, Mo, MoSi2, Ni2Si, Ni3Al, NiAl, TiAl and W, and we found no firm value for Ru, Rh or Ir. Only the compounds' tracers were outside our limits. Compounds were taken as exactly stoichiometric, though a slight excess of one element can move their energies by more than these misses.", "our_tests": "In r²SCAN, in five or six crystals of high symmetry, cells of over twice the size moved 24 single defects' formation energies by 2% on average (0.13 eV at most), and 10 vacancies' barriers by 2% (0.08 eV). One of those cells' 9 searches for an interstitial missed its lowest form, by 0.2 eV. Denser k-points moved such energies by under 1% on average, and prefactors by up to threefold. A second search, on another potential, repeated 20 of 20 defects' barriers, and VASP's single points differed on 13 by under 1% on average (0.04 eV at most). A search can still miss a lower form or route. ", "about": "As this defect travels it carries 1 Al atom the other way and 1 Cu atom the other way. A migration barrier is the highest saddle of the lowest route found on which the defect advances without end, over the lowest form that has the same atoms, which needn't lie on that route. How much it carries depends on its number too, so the activation energy adds its formation energy, with atoms taken from or given to the bulk. That is an effective energy at 300 °C, with the chemical potentials that the bulk's single defects set at the exact composition. Rates are from classical harmonic transition-state theory, with the forms in equilibrium with each other, and are poor for barriers under about 0.15 eV. All methods use r²SCAN's vibrations of all the free atoms, in which any mode under 1.0 THz counts as that, but for a saddle's unstable one. Diffusion is that of a walk on the listed hops. A hop with no prefactor of its own takes that of r²SCAN's limiting one, and a form with no vibrations of its own takes the entropy of r²SCAN's lowest. The walk's count of parallel paths can be threefold off. The temperatures stand for a working chip, an accelerated test and the hottest step in making its wiring, at zero pressure. The current's force isn't calculated here. Lengths are in Å, volumes in Å³, charges in e and moments in μB. Bader charges are rough, and are left out where the program found their basins unstable. In r²SCAN the divacancy rests at 0 K as 2 × Cu vacancy and Cu on Al's site, which is 0.15 eV lower, and its barrier counts from there.", "search": {"about": "The potential tried hops of near atoms of either element into an empty site, and of two in a chain where one alone fell back. The defect had to stay within about 5 Å across, with at most three further misplaced atoms or empty sites. It sought no saddle over 7 eV. r²SCAN screened the likely hops by single points, and refined the lowest routes by climbing-image elastic bands.", "on the potential": {"forms": 276, "elastic bands": 1078}, "in r²SCAN": {"single points": 56, "relaxations": 17, "elastic bands": 16}}, "effective formation energy of its lowest form, eV": {"r²SCAN": 2.31, "PBEsol": 2.38, "RPBE": 2.03, "spread": "0.35 eV, or 16% of their mean size"}, "binding energy of form 1 against its parts far apart (2 × Cu vacancy and Cu on Al's site), in eV, positive if bound": {"r²SCAN": 0.05, "PBEsol": 0.06, "RPBE": 0.05}, "supercell": [[8.3747, 0.0, 8.9542], [8.3747, 0.0, -8.9542], [8.3747, 10.2772, 0.0]], "perfect crystal, in r²SCAN": {"Al": {"mean Bader charge": 1.69, "mean Bader volume": 6.9}, "Cu": {"mean Bader charge": -0.56, "mean Bader volume": 13.73}}, "forms, with energies over each method's lowest": [{"form": 1, "energy, eV": {"r²SCAN": 0.0, "PBEsol": 0.0, "RPBE": 0.0}, "in r²SCAN": {"parts": [{"part": "Cu vacancy", "site's multiplicity and symmetry": "2, mm2", "neighbours": {"Al": "1 at 2.46, 1 at 2.49, 2 at 2.51", "Cu": "1 at 2.53, 5 at 2.56, 1 at 2.64"}, "neighbours in the perfect cell": {"Cu": "6 at 2.57, 2 at 2.59", "Al": "4 at 2.57"}, "neighbours' mean Bader charges": {"Al": 1.57, "Cu": -0.61}}, {"part": "Cu vacancy", "site's multiplicity and symmetry": "4, m..", "neighbours": {"Al": "1 at 2.48, 2 at 2.52, 1 at 2.55", "Cu": "6 at 2.53 to 2.56, 1 at 2.59"}, "neighbours in the perfect cell": {"Cu": "7 at 2.57, 1 at 2.59", "Al": "4 at 2.58"}, "neighbours' mean Bader charges": {"Al": 1.57, "Cu": -0.6}}, {"part": "Cu on Al's site", "neighbours": {"Cu": "12 at 2.54 to 2.58"}, "Bader charge": 0.01, "Bader volume": 11.7}], "the parts' distances from each other, from an antisite's lattice site": [2.59, 4.91, 4.92], "structure": {"elements, in order": "Al31Cu95", "positions": [[10.5259, 2.5422, -7.4367], [4.1881, 0.0107, -1.4669], [6.2786, 2.5684, -2.9696], [4.1904, 0.1119, 2.922], [6.2302, 2.5522, 1.5182], [12.5643, 0.0028, -1.501], [14.6515, 2.5654, -2.986], [12.5639, 5.0595, -5.9899], [14.6568, 7.7058, -7.4461], [8.3767, 0.0005, -1.5007], [10.4713, 2.5581, -2.9901], [8.3845, 0.003, 2.9777], [10.4606, 2.5681, 1.5058], [8.3711, 0.0003, 7.4542], [10.4713, 2.5739, 5.9885], [8.3671, 5.1315, -1.5069], [10.4686, 7.6993, -2.9679], [8.3764, 5.1463, 2.9729], [10.4645, 7.721, 1.4945], [16.7576, 5.1384, -1.5065], [18.8409, 7.7154, -2.979], [12.5553, -0.0098, 2.9837], [14.6616, 2.561, 1.5055], [12.5615, 5.1444, -1.4928], [14.6563, 7.7068, -2.9703], [12.5616, 5.1493, 2.9721], [14.66, 7.7138, 1.4939], [12.5624, 5.1503, 7.4305], [14.6566, 7.7096, 5.9807], [16.7476, 5.1271, 2.9721], [18.8413, 7.6952, 1.5066], [10.4716, 1.2758, -5.2348], [16.7577, 1.2875, 0.7445], [16.7543, 2.5525, 2.9817], [8.3599, -0.002, -5.9812], [10.4764, 3.8329, -5.2116], [4.1882, 2.56, -1.4544], [6.2806, -0.0024, -2.9919], [12.5628, 1.2892, 5.2285], [12.5612, 3.8576, 5.2025], [6.2712, 1.2823, -0.7245], [6.2735, 3.8408, -0.7225], [10.4783, 0.0201, -7.4541], [6.2628, 0.0237, 1.4895], [2.1038, 1.281, -0.7177], [4.19, 3.8802, 0.6952], [6.2668, 1.2883, 3.7237], [14.6511, 3.8462, -5.2052], [12.5627, 2.5686, -1.4899], [6.275, 0.0055, 5.9539], [12.5619, 1.304, -3.7715], [12.5622, 3.8375, -3.7479], [14.655, 1.2784, -0.734], [14.6508, 3.8581, -0.7341], [12.5589, 7.689, -5.968], [6.2639, 5.1105, 1.5064], [20.9366, 6.4492, 0.7335], [20.935, 8.9892, 0.7337], [14.6517, 6.4117, -5.2091], [14.6551, 8.9923, -5.2088], [8.3805, 2.566, -1.4952], [10.4721, 0.0045, -3.0063], [8.3708, 1.2751, -3.7581], [8.3698, 3.8401, -3.7486], [10.4695, 1.2779, -0.7382], [10.4715, 3.8566, -0.7377], [8.3712, 2.5738, 2.9891], [10.4665, -0.0037, 1.49], [8.367, 1.2925, 0.7316], [8.3781, 3.8456, 0.7337], [10.4718, 1.2799, 3.7519], [10.4693, 3.866, 3.7464], [16.7424, 2.5684, -1.4858], [10.4723, -0.0032, 5.9711], [8.3781, 1.293, 5.2146], [8.3807, 3.8555, 5.2109], [-0.0029, 3.8504, 0.727], [18.8527, 3.8375, -0.72], [8.377, 7.7109, -1.4786], [10.4678, 5.1254, -2.9887], [16.7512, 6.4207, 5.2066], [16.7466, 8.9868, 5.2126], [10.461, 6.4183, -0.7278], [10.476, 9.012, -0.7211], [16.7524, 7.7299, -5.9733], [10.4709, 5.1456, 1.4914], [8.3635, 6.4146, 0.7293], [8.3755, 8.9951, 0.7488], [10.4697, 6.4346, 3.7386], [18.8441, 9.0142, -5.2233], [16.7477, 7.7131, -1.4886], [10.474, 5.1477, 5.9662], [16.7465, 6.4347, -3.7505], [16.7533, 9.0043, -3.7602], [18.8478, 6.4104, -0.724], [18.8425, 8.9946, -0.7359], [12.5605, 2.5654, 2.9945], [14.662, -0.0012, 1.499], [12.5602, 1.2867, 0.7413], [12.5598, 3.8427, 0.7398], [6.2846, 1.2728, -5.2104], [14.6543, 3.8578, 3.7441], [12.5611, 7.7082, -1.4805], [14.6559, 5.1331, -2.9861], [12.5623, 6.4089, -3.7561], [12.5609, 8.9763, -3.7355], [14.6637, 6.4191, -0.7303], [14.647, 9.0114, -0.7246], [12.5638, 7.7344, 2.9687], [14.6521, 5.1396, 1.4917], [12.5634, 6.4246, 0.73], [12.5626, 9.01, 0.7473], [14.6535, 6.426, 3.7416], [14.6494, 9.0058, 3.7365], [20.9366, 7.7173, -1.501], [14.6504, 5.1408, 5.9662], [12.562, 6.4506, 5.1951], [12.5618, 9.0148, 5.1864], [6.2761, 6.412, -0.7219], [23.0316, 8.9955, -0.7305], [16.7472, 7.7091, 2.9858], [18.8622, 5.1017, 1.5067], [16.7596, 6.4199, 0.7366], [16.7488, 8.9899, 0.7368], [10.4726, 6.3996, -5.2063], [18.8454, 8.9843, 3.7479]]}}}, {"form": 2, "energy, eV": {"r²SCAN": 0.01, "PBEsol": 0.04, "RPBE": 0.0}, "in r²SCAN": {"parts": [{"part": "Cu vacancy", "site's multiplicity and symmetry": "2, mm2"}, {"part": "Cu vacancy", "site's multiplicity and symmetry": "2, mm2"}, "Cu on Al's site"], "the parts' distances from each other, from an antisite's lattice site": [4.48, 2.57, 5.17], "its vibrations' entropy over form 1's, with thermal expansion, in k": -0.1, "its share of these defects at 300 °C": 0.13}}, {"form": 3, "energy, eV": {"r²SCAN": 0.03, "PBEsol": 0.03, "RPBE": 0.02}, "in r²SCAN": {"parts": [{"part": "Cu vacancy", "site's multiplicity and symmetry": "4, m.."}, {"part": "Cu vacancy", "site's multiplicity and symmetry": "2, mm2"}, "Cu on Al's site"], "the parts' distances from each other, from an antisite's lattice site": [2.57, 4.46, 4.91], "its vibrations' entropy over form 1's, with thermal expansion, in k": 0.1, "its share of these defects at 300 °C": 0.22}}, {"form": 4, "energy, eV": {"r²SCAN": 0.04, "PBEsol": 0.04, "RPBE": 0.03}, "in r²SCAN": {"parts": [{"part": "Cu vacancy", "site's multiplicity and symmetry": "2, mm2"}, {"part": "Cu vacancy", "site's multiplicity and symmetry": "2, mm2"}, "Cu on Al's site"], "the parts' distances from each other, from an antisite's lattice site": [4.45, 4.91, 3.65], "its vibrations' entropy over form 1's, with thermal expansion, in k": 0.0, "its share of these defects at 300 °C": 0.17}}, {"form": 5, "energy, eV": {"r²SCAN": 0.04, "PBEsol": 0.07, "RPBE": 0.02}, "in r²SCAN": {"parts": [{"part": "Cu vacancy", "site's multiplicity and symmetry": "2, mm2"}, {"part": "Cu vacancy", "site's multiplicity and symmetry": "2, mm2"}, "Cu on Al's site"], "the parts' distances from each other, from an antisite's lattice site": [4.48, 2.57, 5.15], "its vibrations' entropy over form 1's, with thermal expansion, in k": 0.0, "its share of these defects at 300 °C": 0.08}}, {"form": 6, "energy, eV": {"r²SCAN": 0.15, "PBEsol": 0.24, "RPBE": 0.09}, "in r²SCAN": {"parts": ["Al vacancy", {"part": "Cu vacancy", "site's multiplicity and symmetry": "2, mm2"}], "the parts' distances from each other": [5.17], "its vibrations' entropy over form 1's, with thermal expansion, in k": 0.4, "its share of these defects at 300 °C": 0.01}}, {"form": 7, "energy, eV": {"r²SCAN": 0.16, "PBEsol": 0.18, "RPBE": 0.1}, "in r²SCAN": {"parts": [{"part": "Cu vacancy", "site's multiplicity and symmetry": "4, m.."}, {"part": "Cu vacancy", "site's multiplicity and symmetry": "4, m.."}, "Cu on Al's site"], "the parts' distances from each other, from an antisite's lattice site": [2.56, 2.57, 2.57], "its vibrations' entropy over form 1's, with thermal expansion, in k": 0.7, "its share of these defects at 300 °C": 0.01}}, {"form": 8, "energy, eV": {"r²SCAN": 0.2, "PBEsol": 0.22, "RPBE": 0.13}, "in r²SCAN": {"parts": [{"part": "Cu vacancy", "site's multiplicity and symmetry": "4, m.."}, {"part": "Cu vacancy", "site's multiplicity and symmetry": "4, m.."}, "Cu on Al's site"], "the parts' distances from each other, from an antisite's lattice site": [4.48, 2.59, 2.58]}}, {"form": 9, "energy, eV": {"r²SCAN": 0.23, "PBEsol": 0.32, "RPBE": 0.12}, "in r²SCAN": {"parts": ["Al vacancy", {"part": "Cu vacancy", "site's multiplicity and symmetry": "4, m.."}], "the parts' distances from each other": [2.57], "its vibrations' entropy over form 1's, with thermal expansion, in k": 0.7, "its share of these defects at 300 °C": 0.01}}, {"form": 10, "energy, eV": {"r²SCAN": 0.24, "PBEsol": 0.32, "RPBE": 0.13}, "in r²SCAN": {"parts": ["Al vacancy", {"part": "Cu vacancy", "site's multiplicity and symmetry": "4, m.."}], "the parts' distances from each other": [2.58]}}, {"form": 11, "energy, eV": {"r²SCAN": 0.24, "PBEsol": 0.27, "RPBE": 0.17}, "in r²SCAN": {"parts": [{"part": "Cu vacancy", "site's multiplicity and symmetry": "4, m.."}, {"part": "Cu vacancy", "site's multiplicity and symmetry": "4, m.."}, "Cu on Al's site"], "the parts' distances from each other, from an antisite's lattice site": [4.19, 2.57, 2.57]}}, {"form": 12, "energy, eV": {"r²SCAN": 0.25, "PBEsol": 0.33, "RPBE": 0.13}, "in r²SCAN": {"parts": ["Al vacancy", {"part": "Cu vacancy", "site's multiplicity and symmetry": "4, m.."}], "the parts' distances from each other": [2.59]}}, {"form": 13, "energy, eV": {"r²SCAN": 0.38, "PBEsol": 0.38, "RPBE": 0.25}, "in r²SCAN": {"parts": ["Al vacancy", {"part": "Cu vacancy", "site's multiplicity and symmetry": "4, m.."}], "the parts' distances from each other": [2.58], "other atoms far off any site, with that distance": [["Cu", 1.48]]}}, {"form": 14, "energy, eV": {"r²SCAN": 0.58, "PBEsol": 0.73, "RPBE": 0.42}, "in r²SCAN": {"parts": ["Al vacancy", "Al vacancy", {"part": "Al on Cu's site", "site's multiplicity and symmetry": "4, m.."}], "the parts' distances from each other, from an antisite's lattice site": [4.47, 2.58, 2.57]}}, {"form": 15, "energy, eV": {"r²SCAN": 0.6, "PBEsol": 0.74, "RPBE": 0.44}, "in r²SCAN": {"parts": ["Al vacancy", "Al vacancy", {"part": "Al on Cu's site", "site's multiplicity and symmetry": "4, m.."}], "the parts' distances from each other, from an antisite's lattice site": [4.48, 2.58, 2.59]}}, {"form": 16, "energy, eV": {"r²SCAN": 0.61, "PBEsol": 0.76, "RPBE": 0.46}, "in r²SCAN": {"parts": ["Al vacancy", "Al vacancy", {"part": "Al on Cu's site", "site's multiplicity and symmetry": "4, m.."}], "the parts' distances from each other, from an antisite's lattice site": [4.19, 2.57, 2.57]}}, {"form": 17, "energy, eV": {"r²SCAN": 0.73, "PBEsol": 0.84, "RPBE": 0.56}, "in r²SCAN": {"parts": ["Al vacancy", "Al vacancy", {"part": "Al on Cu's site", "site's multiplicity and symmetry": "4, m.."}], "the parts' distances from each other, from an antisite's lattice site": [3.63, 2.57, 2.59]}}], "hops, with energies likewise": [{"hop": 1, "from form": 10, "to form": 13, "moves": ["Cu goes 1.39 Å along about ⟨02-1⟩, from Cu's site to off the sites"], "saddle, eV": {"r²SCAN": 0.44, "PBEsol": 0.46, "RPBE": 0.29}}, {"hop": 2, "from form": 9, "to form": 7, "moves": ["Cu goes 2.5 Å, from Cu's site to Al's site"], "saddle, eV": {"r²SCAN": 0.68, "PBEsol": 0.68, "RPBE": 0.51}}, {"hop": 3, "from form": 9, "to form": 10, "moves": ["Cu goes 2.51 Å, from Cu's site to Cu's site"], "saddle, eV": {"r²SCAN": 0.76, "PBEsol": 0.78, "RPBE": 0.56}}, {"hop": 4, "from form": 8, "to form": 10, "moves": ["Cu goes 2.51 Å along about ⟨01-2⟩, from Al's site to Cu's site"], "saddle, eV": {"r²SCAN": 0.85, "PBEsol": 0.89, "RPBE": 0.67}}, {"hop": 5, "from form": 14, "to form": 9, "moves": ["Al goes 2.4 Å along about ⟨012⟩, from Cu's site to Al's site"], "saddle, eV": {"r²SCAN": 0.87, "PBEsol": 0.94, "RPBE": 0.66}}, {"hop": 6, "from form": 12, "to form": 8, "moves": ["Cu goes 2.54 Å along about ⟨012⟩, from Cu's site to Al's site"], "saddle, eV": {"r²SCAN": 0.89, "PBEsol": 0.92, "RPBE": 0.69}, "r²SCAN Vineyard prefactor from form 1, THz": 5.7}, {"hop": 7, "from form": 15, "to form": 12, "moves": ["Al goes 2.34 Å along about ⟨012⟩, from Cu's site to Al's site"], "saddle, eV": {"r²SCAN": 0.92, "PBEsol": 0.97, "RPBE": 0.69}}, {"hop": 8, "from form": 12, "to form": 12, "moves": ["Cu goes 2.58 Å along about ⟨010⟩, from Cu's site to Cu's site"], "saddle, eV": {"r²SCAN": 0.97, "PBEsol": 1.02, "RPBE": 0.74}}, {"hop": 9, "from form": 9, "to form": 11, "moves": ["Cu goes 2.53 Å, from Cu's site to Al's site"], "saddle, eV": {"r²SCAN": 0.97, "PBEsol": 1.01, "RPBE": 0.77}}, {"hop": 10, "from form": 9, "to form": 16, "moves": ["Al goes 2.44 Å, from Al's site to Cu's site"], "saddle, eV": {"r²SCAN": 1.04, "PBEsol": 1.11, "RPBE": 0.81}, "r²SCAN Vineyard prefactor from form 1, THz": 6.9}, {"hop": 11, "from form": 10, "to form": 14, "moves": ["Al goes 2.49 Å along about ⟨-211⟩, from Al's site to Cu's site"], "saddle, eV": {"r²SCAN": 1.05, "PBEsol": 1.12, "RPBE": 0.82}, "r²SCAN Vineyard prefactor from form 1, THz": 9.4}, {"hop": 12, "from form": 17, "to form": 12, "moves": ["Al goes 2.32 Å, from Cu's site to Al's site"], "saddle, eV": {"r²SCAN": 1.08, "PBEsol": 1.11, "RPBE": 0.84}, "r²SCAN Vineyard prefactor from form 1, THz": 10.0}, {"hop": 13, "from form": 10, "to form": 15, "moves": ["Al goes 2.55 Å along about ⟨01-2⟩, from Al's site to Cu's site"], "saddle, eV": {"r²SCAN": 1.1, "PBEsol": 1.19, "RPBE": 0.87}, "r²SCAN Vineyard prefactor from form 1, THz": 9.7}, {"hop": 14, "from form": 9, "to form": 17, "moves": ["Al goes 2.42 Å along about ⟨01-2⟩, from Al's site to Cu's site"], "saddle, eV": {"r²SCAN": 1.13, "PBEsol": 1.15, "RPBE": 0.88}, "r²SCAN Vineyard prefactor from form 1, THz": 13.0}], "directions": {"along a": {"the hops in one period of r²SCAN's route, each in some orientation and sense": [10, 10, 3, 3], "limiting hop": {"r²SCAN": 10, "PBEsol": 10, "RPBE": 10}, "migration barrier, eV": {"r²SCAN": 1.04, "PBEsol": 1.11, "RPBE": 0.81, "spread": "0.29 eV, or 30% of their mean size"}, "form 1 isn't on this route, whose barrier from its own lowest form is, in eV": {"r²SCAN": 0.81, "PBEsol": 0.79, "RPBE": 0.7}, "each method's limiting saddle over the plain divacancy, eV": {"r²SCAN": 0.89, "PBEsol": 0.87, "RPBE": 0.72}, "activation energy, with its formation, eV": {"r²SCAN": 3.35, "PBEsol": 3.49, "RPBE": 2.84, "spread": "0.65 eV, or 20% of their mean size"}, "r²SCAN migration volume": 3.1, "rates": {"r²SCAN unstable mode, i THz": 3.6, "r²SCAN Vineyard prefactor from form 1, in the fixed cell, THz": 6.9, "prefactor with thermal expansion, as used, THz": 33.0, "log10 of the passages over one such saddle each way, per second, over the number of defects in the lowest form": {"100 °C": {"r²SCAN": -0.5, "PBEsol": -1.4, "RPBE": 2.5, "spread": 3.9}, "300 °C": {"r²SCAN": 4.4, "PBEsol": 3.8, "RPBE": 6.4, "spread": 2.6}, "400 °C": {"r²SCAN": 5.7, "PBEsol": 5.2, "RPBE": 7.4, "spread": 2.2}}}, "log10 of the defect's own diffusion coefficient at 300 °C, in cm²/s": {"r²SCAN": -11.1, "PBEsol": -11.6, "RPBE": -9.2}, "limiting saddle, in r²SCAN": {"moving atoms": [{"element": "Al", "off the straight line": 0.09, "neighbours": {"Cu": "2 at 2.35, 2 at 2.39, 1 at 2.66, 1 at 2.76, 1 at 2.92", "Al": "1 at 2.85"}, "Bader charge": 1.63, "Bader volume": 9.0}], "structure": {"elements, in order": "Al31Cu95", "positions": [[10.4708, 2.5188, -7.4364], [4.1837, 0.0045, -1.4739], [6.2828, 2.5671, -2.9762], [3.0552, 0.6585, 3.4543], [6.2978, 2.5579, 1.4945], [12.5642, -0.0025, -1.4926], [14.7019, 2.6116, -2.9556], [12.5645, 5.1761, -5.9687], [14.6411, 7.7142, -7.4531], [8.3864, -0.0091, -1.5253], [10.4825, 2.5457, -3.0131], [8.3619, 0.0024, 2.9754], [10.4685, 2.5698, 1.4935], [8.3784, 0.0009, 7.467], [10.4735, 2.5786, 5.9883], [8.3751, 5.1216, -1.5285], [10.4641, 7.6892, -2.9804], [8.3772, 5.1432, 2.9579], [10.4457, 7.6889, 1.4878], [16.758, 5.141, -1.5021], [18.8406, 7.7219, -2.98], [12.5674, 0.0074, 2.9807], [14.6644, 2.5549, 1.5129], [12.5661, 5.1438, -1.4942], [14.6563, 7.7241, -2.9724], [12.5606, 5.1549, 2.9734], [14.6466, 7.7176, 1.5092], [12.5632, 5.1445, 7.4431], [14.641, 7.7189, 5.964], [16.7575, 5.1105, 2.9828], [18.8446, 7.6949, 1.5016], [8.3955, 2.503, -5.9723], [2.0114, -0.067, 1.4335], [16.7359, 1.2808, 0.752], [16.7634, 3.8419, 0.7433], [10.4815, 3.8111, -5.2246], [4.187, 2.5668, -1.4615], [6.2842, 0.0077, -3.002], [12.5596, 1.2957, 5.2242], [12.5645, 3.8615, 5.2089], [6.2779, 1.2743, -0.7295], [6.2823, 3.859, -0.7337], [12.64, 2.6636, -5.9692], [6.2697, -0.0089, 1.4968], [4.1813, 1.2613, 0.8302], [4.1877, 3.8554, 0.7316], [6.2235, 1.2652, 3.7361], [14.6834, 3.8851, -5.1944], [12.5799, 2.5935, -1.4507], [6.3012, 0.0009, 5.959], [12.6603, 1.3648, -3.6186], [12.5777, 3.8772, -3.7344], [14.6603, 1.2793, -0.7317], [14.6775, 3.8696, -0.7066], [12.5523, 7.7234, -5.9627], [6.2746, 5.1337, 1.4944], [20.9374, 6.4334, 0.729], [20.9265, 8.9889, 0.7351], [14.6564, 6.4377, -5.2042], [14.675, 9.0155, -5.2161], [8.3759, 2.5567, -1.4923], [10.4795, 0.019, -3.0957], [8.384, 1.2607, -3.7738], [8.39, 3.8093, -3.7702], [10.4733, 1.2699, -0.7677], [10.4664, 3.8464, -0.7423], [8.3707, 2.5641, 2.9842], [10.4664, -0.0018, 1.4809], [8.3875, 1.2792, 0.7214], [8.3731, 3.8428, 0.7269], [10.468, 1.2831, 3.7421], [10.4704, 3.8554, 3.7468], [16.763, 2.5718, -1.4852], [10.4661, 0.0026, 5.9682], [8.3754, 1.2972, 5.2079], [8.3928, 3.8733, 5.2016], [2.0971, 1.2708, -0.7215], [18.8471, 3.8546, -0.7181], [8.3619, 7.6945, -1.5046], [10.4708, 5.1175, -3.0043], [16.7407, 6.4123, 5.1993], [16.7544, 8.984, 5.2156], [10.4621, 6.4031, -0.739], [10.456, 8.9741, -0.7548], [16.7045, 7.7277, -5.9998], [10.4671, 5.1284, 1.4841], [8.3612, 6.4051, 0.7065], [8.3446, 8.9676, 0.7346], [10.4587, 6.3846, 3.7367], [18.7346, 8.8634, -5.2365], [16.7463, 7.6992, -1.4754], [10.4736, 5.1487, 5.9729], [16.7532, 6.455, -3.7622], [16.7285, 9.0063, -3.7604], [18.844, 6.4207, -0.7282], [18.8452, 8.9987, -0.7564], [12.5599, 2.572, 2.9921], [14.682, -0.0011, 1.5071], [12.5582, 1.2909, 0.7406], [12.5673, 3.856, 0.7445], [6.3092, 1.2723, -5.2128], [14.6579, 3.8489, 3.7478], [12.561, 7.7094, -1.4853], [14.6679, 5.1642, -2.9703], [12.5676, 6.4398, -3.7404], [12.5549, 8.9965, -3.7314], [14.6553, 6.4297, -0.7168], [14.6576, 9.0058, -0.7319], [12.5494, 7.762, 2.9759], [14.6624, 5.1339, 1.5079], [12.5591, 6.4339, 0.7384], [12.5554, 8.9903, 0.7542], [14.6532, 6.4206, 3.7406], [14.6442, 8.9976, 3.7336], [20.9349, 7.7182, -1.5011], [14.6578, 5.1379, 5.9586], [12.5573, 6.4665, 5.1906], [12.5527, 9.0652, 5.1507], [6.279, 6.4198, -0.7412], [23.026, 8.9976, -0.7357], [16.757, 7.7009, 2.9877], [18.8492, 5.1212, 1.5061], [16.7479, 6.4125, 0.7482], [16.7599, 8.9756, 0.7304], [10.4652, 6.4148, -5.2025], [18.8388, 9.0044, 3.7417]]}}}, "along b": {"the hops in one period of r²SCAN's route, each in some orientation and sense": [11, 5, 2, 2, 5, 11, 1, 1], "limiting hop": {"r²SCAN": 11, "PBEsol": 11, "RPBE": 11}, "migration barrier, eV": {"r²SCAN": 1.05, "PBEsol": 1.12, "RPBE": 0.82, "spread": "0.30 eV, or 30% of their mean size"}, "form 1 isn't on this route, whose barrier from its own lowest form is, in eV": {"r²SCAN": 0.89, "PBEsol": 0.94, "RPBE": 0.73}, "each method's limiting saddle over the plain divacancy, eV": {"r²SCAN": 0.9, "PBEsol": 0.88, "RPBE": 0.73}, "activation energy, with its formation, eV": {"r²SCAN": 3.36, "PBEsol": 3.5, "RPBE": 2.85, "spread": "0.65 eV, or 20% of their mean size"}, "r²SCAN migration volume": 2.7, "rates": {"r²SCAN unstable mode, i THz": 3.6, "r²SCAN Vineyard prefactor from form 1, in the fixed cell, THz": 9.4, "prefactor with thermal expansion, as used, THz": 38.0, "log10 of the passages over one such saddle each way, per second, over the number of defects in the lowest form": {"100 °C": {"r²SCAN": -0.6, "PBEsol": -1.5, "RPBE": 2.5, "spread": 4.0}, "300 °C": {"r²SCAN": 4.3, "PBEsol": 3.7, "RPBE": 6.3, "spread": 2.6}, "400 °C": {"r²SCAN": 5.7, "PBEsol": 5.2, "RPBE": 7.4, "spread": 2.2}}}, "log10 of the defect's own diffusion coefficient at 300 °C, in cm²/s": {"r²SCAN": -11.2, "PBEsol": -11.7, "RPBE": -9.3}, "limiting saddle, in r²SCAN": {"moving atoms": [{"element": "Al", "off the straight line": 0.07, "neighbours": {"Cu": "2 at 2.35, 1 at 2.37, 1 at 2.40, 1 at 2.67, 1 at 2.76, 1 at 2.91", "Al": "1 at 2.83"}, "Bader charge": 1.63, "Bader volume": 8.9}], "structure": {"elements, in order": "Al31Cu95", "positions": [[10.4501, 2.5531, -7.4261], [4.1746, 0.017, -1.4972], [7.4446, 1.8827, -3.4561], [4.1874, -0.0127, 2.9676], [6.2892, 2.5691, 1.4711], [12.5659, -0.0042, -1.4998], [14.6554, 2.5723, -2.9815], [12.5588, 5.1273, -5.9794], [14.6571, 7.716, -7.4493], [8.3753, 0.0395, -1.5151], [10.4173, 2.5515, -2.9827], [8.365, -0.0023, 2.9743], [10.4606, 2.5737, 1.4962], [8.3696, 0.0082, 7.4738], [10.4778, 2.5738, 5.9838], [8.3866, 5.1741, -1.4871], [10.4625, 7.7135, -2.963], [8.3756, 5.172, 2.9758], [10.4635, 7.7322, 1.52], [16.7456, 5.1569, -1.5155], [18.8237, 7.7313, -3.0004], [12.5191, -0.0353, 2.9561], [14.6615, 2.5553, 1.5019], [12.5804, 5.1473, -1.4954], [14.662, 7.688, -2.9925], [12.5865, 5.1119, 2.9962], [14.661, 7.696, 1.5108], [12.5706, 5.1253, 7.4458], [14.6607, 7.684, 5.9872], [16.7473, 5.1155, 2.9647], [18.8286, 7.7017, 1.4942], [8.3558, 2.4919, -5.8955], [2.0679, 0.0075, 1.5168], [16.7389, 1.2812, 0.7921], [16.7448, 3.8478, 0.7418], [10.4362, 1.2517, -5.1988], [10.4808, 3.8311, -5.212], [4.201, 2.5784, -1.4974], [6.2149, -0.0898, -3.0017], [12.6167, 1.3079, 5.2173], [12.5708, 3.8452, 5.2202], [6.2963, 1.3114, -0.8394], [6.286, 3.8615, -0.7462], [12.5769, 2.5598, -5.975], [6.2829, 0.0021, 1.4641], [4.2028, 1.2902, 0.7215], [4.1851, 3.8372, 0.7289], [6.2736, 1.2742, 3.7342], [14.6617, 3.8612, -5.2172], [12.5642, 2.5726, -1.491], [6.2772, 0.0012, 5.9611], [12.546, 1.2881, -3.7429], [12.5624, 3.8428, -3.743], [14.6586, 1.2821, -0.7362], [14.6657, 3.8617, -0.7296], [12.537, 7.6846, -5.9826], [6.2744, 5.1453, 1.4969], [20.9343, 6.4183, 0.7212], [20.9134, 8.9691, 0.7146], [14.6532, 6.4214, -5.2152], [14.641, 8.9685, -5.2306], [8.4193, 2.6454, -1.4015], [10.4585, 0.0054, -3.002], [8.4567, 3.9856, -3.737], [10.4757, 1.2809, -0.7464], [10.4982, 3.8828, -0.7184], [8.3695, 2.5725, 2.9903], [10.4517, -0.0004, 1.4803], [8.3679, 1.2976, 0.7345], [8.3817, 3.8872, 0.7642], [10.4675, 1.2782, 3.749], [10.4599, 3.8632, 3.7454], [16.7483, 2.5757, -1.4821], [10.4654, 0.0106, 5.9715], [8.3736, 1.2927, 5.2164], [8.3778, 3.8603, 5.2057], [2.0775, 1.2903, -0.714], [18.8282, 3.8659, -0.7233], [8.3776, 7.7233, -1.4769], [10.509, 5.1565, -2.9629], [16.7547, 6.4601, 5.2115], [16.7415, 8.9941, 5.2201], [10.4788, 6.44, -0.7093], [10.4665, 9.0157, -0.7189], [16.7483, 7.7882, -5.9563], [10.4846, 5.1548, 1.5075], [8.3758, 6.4488, 0.7437], [8.373, 9.0084, 0.7653], [10.4778, 6.4248, 3.744], [18.831, 9.0091, -5.211], [16.7443, 7.7302, -1.5025], [10.4585, 5.1517, 5.9662], [16.7493, 6.4642, -3.7679], [16.7333, 9.107, -3.783], [18.841, 6.4263, -0.7451], [18.8283, 9.0025, -0.7521], [12.5477, 2.5626, 2.9971], [14.6493, -0.0243, 1.4543], [12.5498, 1.289, 0.7331], [12.5723, 3.8442, 0.7436], [6.2196, 1.1747, -5.3369], [14.6799, 3.7501, 3.8157], [12.5666, 7.7199, -1.4907], [14.6633, 5.1378, -2.992], [12.5662, 6.4284, -3.751], [12.5321, 8.9777, -3.754], [14.6579, 6.4218, -0.73], [14.659, 8.994, -0.7362], [12.5746, 7.6907, 2.992], [14.6583, 5.1186, 1.5064], [12.5707, 6.4265, 0.7461], [12.5679, 8.9823, 0.7327], [14.6658, 6.3657, 3.7667], [14.6563, 8.9759, 3.745], [20.9256, 7.7042, -1.5046], [14.6677, 5.077, 5.9808], [12.5657, 6.4212, 5.2146], [12.5716, 8.9822, 5.2066], [6.2829, 6.4196, -0.7248], [23.0291, 8.9901, -0.7391], [16.7454, 7.6995, 2.9849], [18.8455, 5.1345, 1.4898], [16.7473, 6.4202, 0.7288], [16.7416, 8.9897, 0.7257], [10.4588, 6.3945, -5.202], [18.8228, 8.9858, 3.7468]]}}}, "along c": {"the hops in one period of r²SCAN's route, each in some orientation and sense": [13, 7, 6, 4], "limiting hop": {"r²SCAN": 13, "PBEsol": 14, "RPBE": 13}, "migration barrier, eV": {"r²SCAN": 1.1, "PBEsol": 1.15, "RPBE": 0.87, "spread": "0.29 eV, or 27% of their mean size"}, "form 1 isn't on this route, whose barrier from its own lowest form is, in eV": {"r²SCAN": 0.89, "PBEsol": 0.97, "RPBE": 0.74}, "each method's limiting saddle over the plain divacancy, eV": {"r²SCAN": 0.94, "PBEsol": 0.92, "RPBE": 0.78}, "activation energy, with its formation, eV": {"r²SCAN": 3.4, "PBEsol": 3.54, "RPBE": 2.9, "spread": "0.64 eV, or 19% of their mean size"}, "r²SCAN migration volume": 2.9, "rates": {"r²SCAN unstable mode, i THz": 3.6, "r²SCAN Vineyard prefactor from form 1, in the fixed cell, THz": 9.7, "prefactor with thermal expansion, as used, THz": 42.0, "prefactor in a method with another limiting hop or lowest form, from r²SCAN's vibrations of those, with thermal expansion, as used, THz": {"PBEsol": 49.0}, "log10 of the passages over one such saddle each way, per second, over the number of defects in the lowest form": {"100 °C": {"r²SCAN": -1.2, "PBEsol": -1.9, "RPBE": 1.9, "spread": 3.8}, "300 °C": {"r²SCAN": 4.0, "PBEsol": 3.5, "RPBE": 6.0, "spread": 2.5}, "400 °C": {"r²SCAN": 5.4, "PBEsol": 5.1, "RPBE": 7.1, "spread": 2.0}}}, "log10 of the defect's own diffusion coefficient at 300 °C, in cm²/s": {"r²SCAN": -11.2, "PBEsol": -11.7, "RPBE": -9.3}, "limiting saddle, in r²SCAN": {"moving atoms": [{"element": "Al", "off the straight line": 0.21, "neighbours": {"Cu": "1 at 2.34, 2 at 2.38, 1 at 2.39, 2 at 2.85", "Al": "2 at 2.74"}, "Bader charge": 1.59, "Bader volume": 9.0}], "structure": {"elements, in order": "Al31Cu95", "positions": [[10.4583, 2.5542, -7.426], [4.1784, 0.0066, -1.4943], [6.2551, 2.5565, -2.9687], [4.1809, -0.0029, 2.9778], [6.2959, 2.5639, 1.4739], [12.5708, 0.0066, -1.4943], [14.6647, 2.5721, -2.9705], [12.5499, 5.127, -5.9704], [14.6595, 7.7206, -7.4463], [8.3746, 0.8359, -2.7625], [10.4941, 2.5565, -2.9687], [8.3746, -0.0036, 2.9595], [10.4534, 2.5639, 1.474], [8.3746, 0.0099, 7.4737], [10.4592, 2.5721, 5.9836], [8.3746, 5.1911, -1.5013], [10.4499, 7.6893, -2.9717], [8.3746, 5.1568, 2.9704], [10.4644, 7.7206, 1.5079], [16.7493, 5.1552, -1.5185], [18.8421, 7.6988, -2.9852], [12.5684, -0.0029, 2.9778], [14.6656, 2.5542, 1.5282], [12.5672, 5.1429, -1.4977], [14.6564, 7.6988, -2.9852], [12.574, 5.127, 2.9838], [14.6666, 7.716, 1.4901], [12.5567, 5.143, 7.4565], [14.674, 7.6893, 5.9825], [16.7493, 5.0995, 2.9874], [18.8319, 7.716, 1.4901], [8.3746, 2.5134, -5.9529], [2.0635, 0.0073, 1.5203], [16.7493, 1.2868, 0.7718], [16.7492, 3.8647, 0.7227], [10.4118, 1.2534, -5.1804], [10.458, 3.8276, -5.194], [4.1795, 2.5702, -1.4803], [6.1943, -0.0669, -3.0407], [12.5377, 1.287, 5.2071], [12.5524, 3.8458, 5.2125], [6.35, 1.2523, -0.7963], [6.2607, 3.878, -0.7189], [12.5739, 2.5619, -5.971], [6.2931, 0.0022, 1.4578], [4.2044, 1.2885, 0.7289], [4.1773, 3.8436, 0.7423], [6.2857, 1.2741, 3.7315], [14.6626, 3.8553, -5.212], [12.5697, 2.5702, -1.4803], [6.2959, -0.0009, 5.9691], [12.5862, 1.287, -3.7471], [12.5715, 3.8458, -3.7417], [14.6603, 1.2845, -0.7163], [14.665, 3.8639, -0.7185], [12.5436, 7.6945, -5.9728], [6.267, 5.146, 1.5032], [20.9284, 6.4319, 0.7349], [20.9362, 8.9887, 0.7377], [14.6512, 6.4184, -5.2101], [14.658, 8.9844, -5.2324], [8.3746, 2.7208, -1.3777], [10.5549, -0.0668, -3.0407], [8.3746, 3.7478, -3.735], [10.3993, 1.2523, -0.7963], [10.4885, 3.878, -0.7189], [8.3746, 2.5679, 2.9874], [10.4561, 0.0022, 1.4579], [8.3746, 1.2697, 0.6974], [8.3746, 3.8942, 0.771], [10.4635, 1.2741, 3.7315], [10.4612, 3.8553, 3.7422], [16.7493, 2.574, -1.4833], [10.4533, -0.0009, 5.9691], [8.3746, 1.294, 5.2092], [8.3746, 3.8611, 5.2066], [2.089, 1.2845, -0.7164], [18.8335, 3.8639, -0.7185], [8.3746, 7.7239, -1.4808], [10.4571, 5.1178, -2.9824], [16.7493, 6.4046, 5.2046], [16.7493, 8.9881, 5.2148], [10.4695, 6.4295, -0.7187], [10.4645, 9.0057, -0.7229], [16.7493, 7.7548, -5.9747], [10.4823, 5.146, 1.5032], [8.3746, 6.448, 0.7397], [8.3746, 9.0082, 0.7684], [10.4727, 6.4184, 3.744], [18.8405, 8.9844, -5.2324], [16.7493, 7.747, -1.4959], [10.4681, 5.1378, 5.9718], [16.7493, 6.4268, -3.7653], [16.7492, 8.9538, -3.7835], [18.8349, 6.4324, -0.7346], [18.8219, 9.0084, -0.7564], [12.55, 2.5619, 2.9832], [14.6858, 0.0073, 1.5204], [12.5448, 1.2885, 0.729], [12.572, 3.8436, 0.7424], [6.3375, 1.2534, -5.1803], [14.6659, 3.8276, 3.7602], [12.5573, 7.7145, -1.4896], [14.6558, 5.1377, -2.9824], [12.5538, 6.4208, -3.743], [12.5184, 8.9657, -3.7515], [14.6636, 6.4324, -0.7346], [14.6767, 9.0084, -0.7564], [12.5803, 7.6945, 2.9813], [14.6622, 5.137, 1.5007], [12.5701, 6.4319, 0.7349], [12.5624, 8.9887, 0.7376], [14.6654, 6.4053, 3.7456], [14.668, 8.9928, 3.7318], [20.9413, 7.7145, -1.4896], [14.6668, 5.1178, 5.9718], [12.5701, 6.4209, 5.2112], [12.6055, 8.9657, 5.2026], [6.2798, 6.4295, -0.7187], [23.0341, 9.0057, -0.7229], [16.7493, 7.6924, 2.9965], [18.8364, 5.137, 1.5007], [16.7493, 6.4337, 0.7288], [16.7493, 9.0017, 0.7079], [10.4585, 6.4053, -5.2085], [18.8306, 8.9928, 3.7318]]}}}}, "for reference, copper's vacancy, calculated alike": {"migration barrier, eV": {"r²SCAN": 0.81, "PBEsol": 0.82, "RPBE": 0.69}, "activation energy, with its formation, eV": {"r²SCAN": 1.96, "PBEsol": 2.07, "RPBE": 1.68}}, "doubts": ["Some of these results are doubtful; see the notes after them."], "notes_on_the_results": {"doubts": ["The potential's search left paths untried or unsettled that might be lower."]}, "run_times": ["r²SCAN relaxation of the crystal, and its stresses in each functional, in our DFT code (8 atoms): 138 s on 16 vCPUs (AMD EPYC).", "r²SCAN relaxation in our DFT code (128 atoms): 7 s on one H200.", "r²SCAN single point, with a search for lower electronic states, in our DFT code (128 atoms): 22 s on one H200.", "PBEsol single point, with a search for lower electronic states, in our DFT code (128 atoms): 14 s on one H200.", "RPBE single point, with a search for lower electronic states, in our DFT code (128 atoms): 14 s on one H200.", "r²SCAN vibrations in our DFT code, 2 runs (128 atoms): 21 s each on one H200.", "search for forms and paths on a learned potential (126 atoms): 10,112 s on 16 vCPUs (AMD EPYC).", "r²SCAN single points on proposed structures in our DFT code, 10 runs (126 atoms): 332 to 661 s each on 16 vCPUs (AMD EPYC, Intel Xeon).", "r²SCAN relaxation in our DFT code, 13 runs (126 atoms): 58 to 234 s each on 16 vCPUs (AMD EPYC, Intel Xeon, Intel Xeon 6975P-C).", "r²SCAN climbing-image elastic band in our DFT code, 13 runs (126 atoms): 24 to 39 s each on one H100.", "r²SCAN climbing-image elastic band in our DFT code, 3 runs (126 atoms): 529 to 1,935 s each on 16 vCPUs (AMD EPYC, Intel Xeon).", "r²SCAN relaxation in our DFT code, 4 runs (126 atoms): 9 to 15 s each on one H100.", "r²SCAN single point, with a search for lower electronic states, in our DFT code, 31 runs (126 atoms): 431 to 1,532 s each on 16 vCPUs (AMD EPYC, AMD EPYC 9R45, Intel Xeon, Intel Xeon 6975P-C, Intel Xeon Platinum 8488C).", "PBEsol single point, with a search for lower electronic states, in our DFT code, 31 runs (126 atoms): 190 to 860 s each on 16 vCPUs (AMD EPYC, AMD EPYC 9755, Intel Xeon, Intel Xeon 6975P-C).", "RPBE single point, with a search for lower electronic states, in our DFT code, 31 runs (126 atoms): 207 to 720 s each on 16 vCPUs (AMD EPYC, AMD EPYC 9755, AMD EPYC 9R45, Intel Xeon, Intel Xeon 6975P-C, Intel Xeon Platinum 8488C).", "r²SCAN vibrations, for some of the atoms, in our DFT code, 29 runs (126 atoms): 131 to 191 s each on one H100."]}